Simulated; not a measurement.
{"material": "P6₂22 TaGe₂(0001) on R-3c Ga₂O₃(0001)", "family": "metals on semiconductors and insulators", "design": {"substrate": "Ga2O3 R-3c", "film": "TaGe2", "fit": 1}, "method": "One abrupt interface between two stoichiometric slabs in vacuum, at 0 K, with the film strained to the substrate. Indices are on the axes of each space group's standard setting. Each crystal was relaxed beforehand in r²SCAN+rVV10 in VASP. The learned potential PET-MAD ranked its faces and endings, and with D3 chose the arrangement, and but for magnetic metals and some other magnets set the film's thinning and inner displacements and each slab's far face, which DFT holds as they are. r²SCAN+rVV10 in our DFT code (PAW, 480 eV, dipole correction) relaxed up to 6 Å on each side of the interface, and the same atoms of each slab alone, for up to three pairs of endings. The values are those of the pair with the highest work of separation less the cost of its two cuts, which is the potential's less what the bare slabs gain in DFT. Band edges are those of the unstrained bulk crystals in HSE06, plus any spin–orbit shift from r²SCAN in VASP, lined up by the atoms' potentials in each slab's middle, and followed to the interface along any field there.", "check_against_measurements": {"summary": "The barriers were compared with published measurements on 249 pairs, whatever face was measured and with a pair's two barriers related by its measured gap, and were 0.45 eV off for electrons and 0.53 for holes (root mean square), with the largest misses on wide gaps. Their differences between two substrates under one metal beat predicting none, though for electrons only narrowly without the gaps of over 5 eV, but those between two metals on one substrate didn't: they were 0.44 eV off against 0.38, though 70% of those measured at 0.2 eV or more had the right sign. The works were compared with those of 62 pairs, mostly from liquid drops on ceramics or glass and then raised by 28% (the median by which the solid metals' calculated surface energies exceed their liquids' measured surface tensions), and were 0.76 J/m² too high on average, most of all on nitrides, SiC and diamond, and their differences were worse than predicting none (1.04 against 0.54 J/m²). The dipole is unchecked. Where two metals' barriers were calculated to differ by 0.65 eV or more, the measured difference was typically a third of that, so a ranking of metals is the calculation's, and may not hold in real contacts. The 25 electron barriers that were calculated at 0.6 eV or less, with 1.5 eV or more for holes, were 0.5 eV too low on average. About a fifth of the library was added after this comparison: most of its magnets, ordered alloys and semimetals, every crystal of over 24 atoms, and those with Pr, Nd or a noble gas. Eleven electron barriers with those metals, seven of them Cr's, were then 0.77 eV off, or 0.43 without Cr on BN, which was 2.2 eV too low. Three more were stopped unfinished.", "properties": {"electron barrier": {"bar": "missed, with an error in a change of substrate of 0.63 eV, against a bar of 0.40 and 1.31 for predicting no change", "least_change_taken_as_resolved": "0.65 eV"}, "hole barrier": {"bar": "missed, with an error in a change of substrate of 0.80 eV, against a bar of 0.40 and 1.71 for predicting no change", "least_change_taken_as_resolved": "0.8 eV"}}, "failed": {"a barrier's change between two metals on one substrate": "an error of 0.44 eV, against a bar of 0.40 and 0.38 for predicting no change", "work of separation": "an error in a change of 1.04 J/m², against a bar of 0.45 and 0.54 for predicting no change"}}, "known_limit": "Against measurements of liquid metals on crystals with a gap, this method's works of separation did worse than predicting no change. They are those of ideal, clean faces, and can be many times the measured ones, above all on diamond, SiC and nitrides. Our DFT code often warns that a k-mesh, which is shifted off Γ, lacks the crystal's symmetry. For 107 bulk crystals with that warning, the HSE06 gaps were within 0.1 eV of VASP's. Its effect on the slabs is untested.", "warnings": ["Nothing tests how far the two crystals would react in time, or whether this interface could be grown. Other faces, endings or oxygen contents can give very different values."], "substrate": {"formula": "Ga2O3", "space_group": "R-3c", "lattice_lengths_A": [4.985, 4.985, 13.421], "face": "(0001)", "cells_in_the_ending": 1, "outer_planes_before_relaxing": "Ga, O₃ at 0.8 Å, Ga at 1.6 Å, Ga at 2.2 Å", "on_the_relaxed_bare_face": "each element's outermost atom lies at a depth of 0.0 Å for Ga and 0.1 Å for O", "hse06_gap_eV": 4.63, "r2scan_rvv10_gap_without_spin_orbit_coupling_eV": 3.53, "spin_orbit_coupling_included": true, "bare_ionisation_energy_eV": 7.94, "bare_electron_affinity_eV": 3.31}, "film": {"formula": "TaGe2", "space_group": "P6_222", "lattice_lengths_A": [4.948, 4.948, 6.731], "face": "(0001)", "cells_in_the_ending": 1, "outer_planes_before_relaxing": "TaGe₂, TaGe₂ at 2.2 Å", "on_the_relaxed_bare_face": "each element's outermost atom lies at a depth of 0.0 Å for Ge and 0.3 Å for Ta", "note": "The lattice lengths are the unstrained crystal's, and the bare levels the strained film's.", "bare_work_function_eV": 4.5}, "fit": "1 cell of TaGe₂(0001) on 1 of Ga₂O₃(0001), with [11-20] along [1-210], in 21.5 Å² and 58 atoms; the film is strained by +0.8% and +0.8% in the plane and −0.2% along its normal", "values": {"electron_barrier_eV": 1.04, "hole_barrier_eV": 3.59, "work_of_separation_J_per_m2": 1.6, "shortest_distance_across_A": 2.09, "interface_dipole_eV": 0.14}, "standard_errors": {}, "definitions": {"electron_barrier_eV": "The substrate's conduction edge less the Fermi level.", "hole_barrier_eV": "The Fermi level less the substrate's valence edge.", "work_of_separation_J_per_m2": "The energy to part the interface into two relaxed slabs, with the film still strained.", "shortest_distance_across_A": "The shortest distance between an atom of the substrate and one of the film.", "interface_dipole_eV": "How far joining raises the film's levels against the substrate's, from where a common vacuum level puts them."}, "search": ["the learned potential PET-MAD, with D3's dispersion, relaxed 32 placings, and has a work of separation of 1.81 J/m² for this one", "Ga₂O₃ ends, before relaxing and in one cell of its face, in Ga, O₃ at 0.8 Å, Ga at 1.6 Å, Ga at 2.2 Å", "TaGe₂ ends, before relaxing and in one cell of its face, in TaGe₂, TaGe₂ at 2.2 Å", "TaGe₂ is chiral, and the search may have laid it in either hand"], "other_endings": [], "bonding": "shortest distance across 2.09 Å (Ta–O, the film's atom first); contacts within 1.17 times their covalent radii and 0.7 Å of both atoms' shortest: Ta–O 4.6 per nm² at 2.09 Å, Ge–Ga 9.3 per nm² at 2.55–2.75 Å", "structure": {"cell_A": [[4.985, 0.0, 0.0], [-2.493, 4.318, 0.0], [0.0, 0.0, 43.2]], "symbols": "Ga O O O Ga Ga O O O Ga Ga O O O Ga Ga O O O Ga Ga O O O Ga Ga O O O Ga Ga O O O Ga Ga O O O Ga Ta Ge Ge Ta Ge Ge Ta Ge Ge Ta Ge Ge Ta Ge Ge Ta Ge Ge", "substrate_atoms": 40, "positions_from_the_learned_potential_A": [[-0.0, 2.88, 6.7], [1.77, 2.94, 6.84], [1.55, 0.06, 6.84], [4.15, 1.32, 6.84], [2.49, 1.44, 7.73], [4.98, 0.0, 8.08], [3.26, 2.78, 9.08], [0.95, 1.43, 9.08], [3.27, 0.11, 9.08], [-0.0, 2.88, 9.93], [2.49, 1.44, 10.5], [-0.76, 1.57, 11.33], [1.51, 2.88, 11.33], [-0.76, 4.19, 11.33], [2.49, 4.32, 12.15], [-0.0, 2.88, 12.74], [0.76, 1.31, 13.57], [0.98, 4.32, 13.57], [3.25, 3.01, 13.57], [2.49, 1.44, 14.39], [2.49, 4.32, 14.98], [1.74, 0.13, 15.8], [4.01, 1.44, 15.8], [1.74, 2.75, 15.8], [-0.0, 2.88, 16.63], [2.49, 1.44, 17.21], [0.76, 4.21, 18.08], [-1.51, 2.87, 18.07], [0.75, 1.57, 18.04], [0.01, 0.01, 18.85], [-0.0, 2.89, 19.44], [1.71, 2.94, 20.27], [1.46, 0.02, 20.31], [-0.72, 1.32, 20.33], [2.53, 1.41, 21.1], [2.41, 4.28, 21.69], [3.08, 2.71, 22.44], [0.57, 1.18, 23.13], [3.13, 0.01, 22.33], [-0.2, 2.9, 23.08], [1.81, 3.29, 36.24], [1.78, 0.44, 36.5], [-0.62, 1.79, 36.49], [-0.7, 3.29, 34.2], [4.28, 0.45, 34.16], [1.82, 1.8, 34.17], [0.55, 1.13, 31.96], [0.56, 4.03, 31.96], [3.04, 2.54, 31.96], [1.8, 3.29, 29.72], [1.81, 0.43, 29.73], [-0.7, 1.83, 29.73], [-0.69, 3.28, 27.55], [4.26, 0.42, 27.48], [1.84, 1.85, 27.47], [0.56, 1.14, 25.24], [0.54, 4.06, 25.25], [3.0, 2.62, 25.22]], "relaxed_positions_A": [[-0.0, 2.88, 6.7], [1.77, 2.94, 6.84], [1.55, 0.06, 6.84], [4.15, 1.32, 6.84], [2.49, 1.44, 7.73], [4.98, 0.0, 8.08], [3.26, 2.78, 9.08], [0.95, 1.43, 9.08], [3.27, 0.11, 9.08], [-0.0, 2.88, 9.93], [2.49, 1.44, 10.5], [-0.76, 1.57, 11.33], [1.51, 2.88, 11.33], [-0.76, 4.19, 11.33], [2.49, 4.32, 12.15], [0.0, 2.88, 12.74], [0.76, 1.31, 13.57], [0.98, 4.32, 13.57], [3.25, 3.01, 13.57], [2.49, 1.44, 14.39], [2.49, 4.32, 14.98], [1.74, 0.13, 15.8], [4.01, 1.44, 15.8], [1.74, 2.75, 15.8], [0.0, 2.88, 16.63], [2.49, 1.44, 17.21], [0.76, 4.2, 18.05], [-1.51, 2.88, 18.04], [0.75, 1.57, 18.01], [0.01, 0.0, 18.85], [-0.0, 2.89, 19.45], [1.72, 2.93, 20.22], [1.47, 0.03, 20.26], [-0.72, 1.31, 20.29], [2.54, 1.4, 21.09], [2.4, 4.28, 21.68], [3.09, 2.71, 22.39], [0.57, 1.19, 23.12], [3.12, -0.0, 22.29], [-0.23, 2.94, 23.15], [1.86, 3.28, 36.33], [1.82, 0.43, 36.59], [-0.58, 1.78, 36.58], [-0.65, 3.28, 34.29], [4.32, 0.44, 34.25], [1.86, 1.79, 34.26], [0.6, 1.12, 32.05], [0.6, 4.02, 32.05], [3.08, 2.54, 32.06], [1.84, 3.28, 29.79], [1.87, 0.42, 29.8], [-0.68, 1.81, 29.8], [-0.63, 3.28, 27.61], [4.34, 0.43, 27.54], [1.88, 1.83, 27.52], [0.58, 1.14, 25.2], [0.59, 4.01, 25.32], [3.07, 2.62, 25.29]], "largest_force_eV_per_A": 0.078}, "run_times": ["structure search with the learned potential PET-MAD and D3 (58 atoms): 121 s on 16 vCPUs (AMD EPYC).", "r²SCAN+rVV10 potentials and edges of a bulk crystal in our DFT code (10 atoms): 5 s on 16 vCPUs (AMD EPYC).", "HSE06 band edges of a bulk crystal in our DFT code (10 atoms): 7 s on 16 vCPUs (AMD EPYC).", "r²SCAN+rVV10 relaxation of a slab in our DFT code, 3 runs (18 to 58 atoms): 33 to 163 s each on 16 vCPUs (Intel Xeon).", "r²SCAN+rVV10 single point of a slab in our DFT code, 3 runs (18 to 58 atoms): 39 to 128 s each on 16 vCPUs (Intel Xeon)."]}